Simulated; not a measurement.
{"formula": "LiTa2Ru3", "space_group": "P4/mmm", "property": "orbital make-up of the electronic states", "method": {"name": "r²SCAN, with Löwdin's projections of the states", "program": "our DFT code", "known_error": "In our tests on 61 crystals, our DFT code and VASP agreed within 0.05 eV on a centre and 1 point on a share nine times in ten, but another choice of orbitals often changes a share by 10 to 60% of itself, and typically moves a centre by 0.1 eV, or by 0.3 for an early metal's d and 0.7 for a metal's p."}, "notes": ["Our DFT code projects the states on free atoms' orbitals, made orthogonal by Löwdin's method, and our own script averages over energy, so counts and shares are approximate.", "A shell's centre is the mean energy of the middle 80% of its filled states, over all its element's atoms, and its marks are the means around their 10% and 90% points. Its count includes its share of the bonds, so a formally empty shell has one too.", "Energies are from the Fermi level, and states are counted down to −12 eV, or −17 for Ta 5d. A shell may have gaps between its marks, so its centre is a mean and needn't be a level. Weight in a distant band can pull a mark far out, and the centre too.", "Densities of states are of both spins, and are converged to about 5%, except beside narrow peaks and in dips. Those at the Fermi level are averaged over about 0.1 eV, so beside a steep edge they take in its tail.", "The rest of the states lies in shells that aren't named, such as most elements' outer s, or in no orbital, as between the atoms. Most metals' empty p shells aren't projected on, so their neighbours' counts and shares take in part of that weight.", "These states are calculated without spin–orbit coupling, which would split Ta 5d."], "structure": {"cell": {"a": 3.13, "c": 8.982}, "sites": [["Li", "1a", 0, 0, 0], ["Ta", "2g", 0, 0, 0.3148], ["Ru", "1d", 0.5, 0.5, 0.5], ["Ru", "2h", 0.5, 0.5, 0.1589]], "relaxed_in": "r²SCAN", "starting_structure": "a guess, made by putting other elements into another crystal's structure, and relaxing or resizing it with learned potentials"}, "values": {"filled_shells": {"Ta 5d": {"electrons_per_atom": 3.8, "centre_eV": -3.26, "lower_mark_eV": -5.0, "upper_mark_eV": -1.1}, "Ru 4d": {"electrons_per_atom": 7.4, "centre_eV": -2.61, "lower_mark_eV": -4.6, "upper_mark_eV": -0.9}}, "states_at_the_fermi_level_per_eV_per_atom": 0.26, "mean_states_per_eV_per_atom_in_ranges_from_the_fermi_level": {"−1.5 to 0 eV": 0.83, "−0.3 to 0 eV": 0.37, "0 to 0.3 eV": 0.24, "0 to 1.5 eV": 0.61}, "shares_at_the_fermi_level_percent": {"Ru 4d": 49, "Ta 5d": 24, "the rest": 27}, "states_at_the_fermi_level_per_eV_per_atom_of_its_element": {"Ta 5d": 0.18, "Ru 4d": 0.26}}, "ground_state": {"method": "r²SCAN", "program": "our DFT code", "energy_above_hull_meV_per_atom": 0, "magnetic_order": "none"}, "notes_on_the_results": {"notes": ["Within 1.5 eV of the Fermi level the density of states, per eV and atom and averaged over about 0.1 eV, is highest (1.56) at −0.90 eV. It stays above half of that from −1.38 to −0.63 eV. Within 1.5 eV of the Fermi level it is lowest (0.23) at +0.25 eV."]}, "run_times": {"this_property": ["Our DFT code, r²SCAN single point with density of states (6 atoms, 484 k-points, 3,528-point k-mesh for the density of states): 46 s on 4 vCPUs (Intel Xeon)."]}}